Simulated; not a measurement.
{"material": "I4/m Nb₅Se₄(110) on P6₃/mmc Zr₂N₂S(10-10)", "family": "metals on semiconductors and insulators", "design": {"substrate": "Zr2N2S", "film": "Nb5Se4", "fit": 1}, "method": "One abrupt interface between two stoichiometric slabs in vacuum, at 0 K, with the film strained to the substrate. Indices are on the axes of each space group's standard setting. Each crystal was relaxed beforehand in r²SCAN+rVV10 in VASP. The learned potential PET-MAD ranked its faces and endings, and with D3 chose the arrangement, and but for magnetic metals and some other magnets set the film's thinning and inner displacements and each slab's far face, which DFT holds as they are. r²SCAN+rVV10 in our DFT code (PAW, 480 eV, dipole correction) relaxed up to 6 Å on each side of the interface, and the same atoms of each slab alone, for up to three pairs of endings. The values are those of the pair with the highest work of separation less the cost of its two cuts, which is the potential's less what the bare slabs gain in DFT. Band edges are those of the unstrained bulk crystals in HSE06, plus any spin–orbit shift from r²SCAN in VASP, lined up by the atoms' potentials in each slab's middle, and followed to the interface along any field there.", "check_against_measurements": {"summary": "The barriers were compared with published measurements on 249 pairs, whatever face was measured and with a pair's two barriers related by its measured gap, and were 0.45 eV off for electrons and 0.53 for holes (root mean square), with the largest misses on wide gaps. Their differences between two substrates under one metal beat predicting none, though for electrons only narrowly without the gaps of over 5 eV, but those between two metals on one substrate didn't: they were 0.44 eV off against 0.38, though 70% of those measured at 0.2 eV or more had the right sign. The works were compared with those of 62 pairs, mostly from liquid drops on ceramics or glass and then raised by 28% (the median by which the solid metals' calculated surface energies exceed their liquids' measured surface tensions), and were 0.76 J/m² too high on average, most of all on nitrides, SiC and diamond, and their differences were worse than predicting none (1.04 against 0.54 J/m²). The dipole is unchecked. Where two metals' barriers were calculated to differ by 0.65 eV or more, the measured difference was typically a third of that, so a ranking of metals is the calculation's, and may not hold in real contacts. The 25 electron barriers that were calculated at 0.6 eV or less, with 1.5 eV or more for holes, were 0.5 eV too low on average. About a fifth of the library was added after this comparison: most of its magnets, ordered alloys and semimetals, every crystal of over 24 atoms, and those with Pr, Nd or a noble gas. Eleven electron barriers with those metals, seven of them Cr's, were then 0.77 eV off, or 0.43 without Cr on BN, which was 2.2 eV too low. Three more were stopped unfinished.", "properties": {"electron barrier": {"bar": "missed, with an error in a change of substrate of 0.63 eV, against a bar of 0.40 and 1.31 for predicting no change", "least_change_taken_as_resolved": "0.65 eV"}, "hole barrier": {"bar": "missed, with an error in a change of substrate of 0.80 eV, against a bar of 0.40 and 1.71 for predicting no change", "least_change_taken_as_resolved": "0.8 eV"}}, "failed": {"a barrier's change between two metals on one substrate": "an error of 0.44 eV, against a bar of 0.40 and 0.38 for predicting no change", "work of separation": "an error in a change of 1.04 J/m², against a bar of 0.45 and 0.54 for predicting no change"}}, "known_limit": "Against measurements of liquid metals on crystals with a gap, this method's works of separation did worse than predicting no change. They are those of ideal, clean faces, and can be many times the measured ones, above all on diamond, SiC and nitrides.", "warnings": ["Nothing tests how far the two crystals would react in time, or whether this interface could be grown. Other faces, endings or oxygen contents can give very different values."], "caution": "Some of these results are doubtful; see the notes after them.", "substrate": {"formula": "Zr2N2S", "space_group": "P6_3/mmc", "lattice_lengths_A": [3.612, 3.612, 12.842], "face": "(10-10)", "cells_in_the_ending": 1, "outer_planes_before_relaxing": "S, Zr₂N₂ at 1.0 Å, Zr₂N₂ at 2.1 Å (the cut goes through a plane of S₂, and leaves it partly filled, with S)", "on_the_relaxed_bare_face": "each element's outermost atom lies at a depth of 0.0 Å for S, 1.1 Å for N and 1.2 Å for Zr", "hse06_gap_eV": 1.43, "r2scan_rvv10_gap_without_spin_orbit_coupling_eV": 0.88, "spin_orbit_coupling_included": true, "bare_ionisation_energy_eV": 5.68, "bare_electron_affinity_eV": 4.25}, "film": {"formula": "Nb5Se4", "space_group": "I4/m", "lattice_lengths_A": [9.904, 9.904, 3.444], "face": "(110)", "cells_in_the_ending": 1, "outer_planes_before_relaxing": "NbSe, Se at 0.8 Å, Nb at 1.9 Å, Nb at 2.4 Å", "on_the_relaxed_bare_face": "each element's outermost atom lies at a depth of 0.0 Å for Se and 0.8 Å for Nb", "note": "The lattice lengths are the unstrained crystal's, and the bare levels the strained film's.", "bare_work_function_eV": 3.86}, "fit": "4 cells of Nb₅Se₄(110) on 2 of Zr₂N₂S(10-10), with [1-11] along [1-210], in 92.8 Å² and 232 atoms; the film is strained by +0.5% and −4.3% in the plane and +1.6% along its normal", "values": {"electron_barrier_eV": 0.0, "hole_barrier_eV": 1.43, "work_of_separation_J_per_m2": 0.73, "shortest_distance_across_A": 1.97, "interface_dipole_eV": -0.38}, "standard_errors": {"electron_barrier_eV": 0.2, "hole_barrier_eV": 0.2, "interface_dipole_eV": 0.2}, "definitions": {"electron_barrier_eV": "The substrate's conduction edge less the Fermi level.", "hole_barrier_eV": "The Fermi level less the substrate's valence edge.", "work_of_separation_J_per_m2": "The energy to part the interface into two relaxed slabs, with the film still strained.", "shortest_distance_across_A": "The shortest distance between an atom of the substrate and one of the film.", "interface_dipole_eV": "How far joining raises the film's levels against the substrate's, from where a common vacuum level puts them.", "standard_errors": "Rough allowances for tied endings, a field in a slab, charge in r²SCAN's bands or a semimetal's gap on the k-mesh. They aren't statistical, and leave out the method's own error."}, "search": ["the learned potential PET-MAD, with D3's dispersion, relaxed 32 placings, and has a work of separation of 0.94 J/m² for this one", "Zr₂N₂S ends, before relaxing and in one cell of its face, in S, Zr₂N₂ at 1.0 Å, Zr₂N₂ at 2.1 Å (the cut goes through a plane of S₂, and leaves it partly filled, with S)", "Nb₅Se₄ ends, before relaxing and in one cell of its face, in NbSe, Se at 0.8 Å, Nb at 1.9 Å, Nb at 2.4 Å"], "other_endings": [], "bonding": "shortest distance across 1.97 Å (Nb–N, the film's atom first); contacts within 1.17 times their covalent radii and 0.7 Å of both atoms' shortest: Nb–N 2.2 per nm² at 1.97–2.07 Å, Nb–S 2.2 per nm² at 2.54–2.56 Å, Se–Zr 3.2 per nm² at 2.92–3.44 Å, Nb–Zr 2.2 per nm² at 3.12–3.17 Å", "structure": {"cell_A": [[-7.223, 0.0, 0.0], [-3.612, -12.842, 0.0], [0.0, 0.0, 51.84]], "symbols": "S Zr Zr N N Zr Zr N N S S Zr Zr N N Zr Zr N N S S Zr Zr N N Zr Zr N N S S Zr Zr N N Zr Zr N N S S Zr Zr N N Zr Zr N N S S Zr Zr N N Zr Zr N N S S Zr Zr N N Zr Zr N N S S Zr Zr N N Zr Zr N N S S Zr Zr N N Zr Zr N N S S Zr Zr N N Zr Zr N N S S Zr Zr N N Zr Zr N N S S Zr Zr N N Zr Zr N N S S Zr Zr N N Zr Zr N N S S Zr Zr N N Zr Zr N N S S Zr Zr N N Zr Zr N N S S Zr Zr N N Zr Zr N N S Se Nb Se Nb Nb Nb Se Nb Se Se Nb Se Nb Nb Nb Se Nb Se Se Nb Se Nb Nb Nb Se Nb Se Se Nb Se Nb Nb Nb Se Nb Se Se Nb Se Nb Nb Nb Se Nb Se Se Nb Se Nb Nb Nb Se Nb Se Se Nb Se Nb Nb Nb Se Nb Se Se Nb Se Nb Nb Nb Se Nb Se", "substrate_atoms": 160, "positions_from_the_learned_potential_A": [[-7.23, -3.2, 6.65], [-5.42, -1.43, 7.85], [-5.43, -4.98, 7.85], [-5.42, -7.03, 7.68], [-5.42, -12.23, 7.68], [-7.23, -11.72, 8.68], [-7.23, -7.54, 8.68], [-7.23, -5.42, 8.86], [-7.23, -1.0, 8.86], [-5.42, -3.21, 9.92], [-5.42, -9.63, 9.52], [-7.23, -1.32, 10.93], [-7.23, -5.09, 10.93], [-7.22, -7.29, 10.83], [-7.22, -11.97, 10.83], [-5.42, -11.52, 11.88], [-5.42, -7.74, 11.87], [-5.42, -5.57, 11.93], [-5.42, -0.85, 11.93], [-7.22, -3.21, 12.95], [-7.22, -9.63, 12.95], [-5.42, -1.32, 13.99], [-5.42, -5.11, 13.99], [-5.42, -7.29, 13.99], [-5.42, -11.97, 13.99], [-7.22, -11.53, 15.03], [-7.22, -7.74, 15.03], [-7.22, -5.55, 15.03], [-7.22, -0.87, 15.03], [-5.42, -3.21, 16.07], [-5.42, -9.63, 16.07], [-7.22, -1.32, 17.12], [-7.22, -5.11, 17.12], [-7.22, -7.29, 17.12], [-7.22, -11.97, 17.12], [-5.42, -11.53, 18.16], [-5.42, -7.74, 18.16], [-5.42, -5.55, 18.16], [-5.42, -0.87, 18.16], [-7.22, -3.21, 19.2], [-7.22, -9.63, 19.2], [-5.42, -1.32, 20.24], [-5.42, -5.11, 20.24], [-5.42, -7.29, 20.24], [-5.42, -11.97, 20.24], [-7.22, -11.53, 21.29], [-7.22, -7.74, 21.29], [-7.22, -5.55, 21.29], [-7.22, -0.87, 21.29], [-5.42, -3.21, 22.33], [-5.42, -9.63, 22.33], [-3.61, -1.32, 23.37], [-3.61, -5.11, 23.37], [-3.61, -7.29, 23.37], [-3.61, -11.97, 23.37], [-5.42, -11.53, 24.41], [-5.42, -7.74, 24.41], [-5.42, -5.55, 24.41], [-5.42, -0.87, 24.41], [-7.22, -3.21, 25.46], [-7.22, -9.63, 25.46], [-5.41, -1.31, 26.5], [-5.43, -5.09, 26.48], [-5.43, -7.28, 26.5], [-5.39, -12.0, 26.5], [-7.2, -11.53, 27.49], [-7.24, -7.73, 27.5], [-7.23, -5.53, 27.55], [-7.21, -0.9, 27.58], [-5.42, -3.21, 28.8], [-5.42, -9.68, 28.53], [-3.52, -1.22, 29.65], [-3.65, -5.16, 29.61], [-3.73, -7.25, 29.55], [-3.48, -12.0, 29.58], [-5.33, -11.53, 30.54], [-5.46, -7.73, 30.66], [-5.46, -5.5, 30.96], [-5.28, -0.92, 30.94], [-7.14, -9.67, 31.49], [-3.62, -3.2, 6.65], [-1.81, -1.43, 7.85], [-1.81, -4.98, 7.85], [-9.04, -7.03, 7.68], [-9.03, -12.23, 7.68], [-3.62, -11.72, 8.68], [-3.62, -7.54, 8.68], [-3.62, -5.42, 8.86], [-3.62, -1.0, 8.86], [-1.81, -3.21, 9.92], [-9.03, -9.63, 9.52], [-3.61, -1.32, 10.93], [-3.61, -5.09, 10.93], [-3.61, -7.29, 10.83], [-3.61, -11.97, 10.83], [-9.03, -11.52, 11.88], [-9.03, -7.74, 11.87], [-1.81, -5.57, 11.93], [-1.81, -0.85, 11.93], [-3.61, -3.21, 12.95], [-3.61, -9.63, 12.95], [-1.81, -1.32, 13.99], [-1.81, -5.11, 13.99], [-9.03, -7.29, 13.99], [-9.03, -11.97, 13.99], [-3.61, -11.53, 15.03], [-3.61, -7.74, 15.03], [-3.61, -5.55, 15.03], [-3.61, -0.87, 15.03], [-1.81, -3.21, 16.07], [-9.03, -9.63, 16.07], [-3.61, -1.32, 17.12], [-3.61, -5.11, 17.12], [-3.61, -7.29, 17.12], [-3.61, -11.97, 17.12], [-9.03, -11.53, 18.16], [-9.03, -7.74, 18.16], [-1.81, -5.55, 18.16], [-1.81, -0.87, 18.16], [-3.61, -3.21, 19.2], [-3.61, -9.63, 19.2], [-1.81, -1.32, 20.24], [-1.81, -5.11, 20.24], [-9.03, -7.29, 20.24], [-9.03, -11.97, 20.24], [-3.61, -11.53, 21.29], [-3.61, -7.74, 21.29], [-3.61, -5.55, 21.29], [-3.61, -0.87, 21.29], [-1.81, -3.21, 22.33], [-9.03, -9.63, 22.33], [-7.22, -1.32, 23.37], [-7.22, -5.11, 23.37], [-7.22, -7.29, 23.37], [-7.22, -11.97, 23.37], [-9.03, -11.53, 24.41], [-9.03, -7.74, 24.41], [-1.81, -5.55, 24.41], [-1.81, -0.87, 24.41], [-3.61, -3.21, 25.46], [-3.61, -9.63, 25.46], [-1.79, -1.32, 26.5], [-1.81, -5.09, 26.48], [-9.04, -7.27, 26.49], [-9.02, -11.98, 26.5], [-3.59, -11.54, 27.51], [-3.63, -7.72, 27.49], [-3.62, -5.52, 27.53], [-3.6, -0.88, 27.55], [-1.8, -3.2, 28.73], [-9.02, -9.58, 28.56], [-7.18, -1.25, 29.69], [-7.28, -5.17, 29.62], [-7.19, -7.3, 29.58], [-7.23, -11.95, 29.58], [-8.96, -11.54, 30.68], [-9.09, -7.73, 30.51], [-1.86, -5.63, 30.51], [-1.75, -0.78, 30.63], [-3.72, -9.57, 31.36], [-3.85, -1.85, 45.19], [-6.24, -2.94, 44.75], [-0.44, -0.83, 44.35], [-2.7, -0.4, 43.18], [-5.36, -1.44, 42.7], [-0.83, -2.48, 42.22], [-3.12, -2.03, 41.1], [-8.12, -12.79, 40.39], [-6.97, -1.03, 40.27], [-3.42, -0.21, 38.04], [-5.88, -1.3, 37.92], [-0.93, -2.42, 37.18], [-3.27, -2.01, 36.07], [-8.61, -12.7, 35.65], [-0.4, -0.89, 35.08], [-2.73, -0.42, 33.95], [-5.0, -1.18, 32.98], [-7.25, -2.75, 33.08], [-4.76, -5.06, 45.19], [-7.14, -6.15, 44.75], [-1.35, -4.04, 44.35], [-3.6, -3.61, 43.18], [-6.27, -4.65, 42.7], [-1.73, -5.69, 42.22], [-4.03, -5.24, 41.1], [-5.42, -3.15, 40.39], [-7.87, -4.24, 40.27], [-4.32, -3.42, 38.04], [-6.78, -4.51, 37.92], [-1.87, -5.57, 37.29], [-4.17, -5.12, 36.05], [-5.9, -3.01, 35.5], [-1.37, -4.04, 35.14], [-3.77, -3.56, 33.8], [-5.86, -5.14, 32.89], [-8.31, -5.86, 33.28], [-5.66, -8.27, 45.19], [-8.04, -9.36, 44.75], [-2.25, -7.25, 44.35], [-4.5, -6.82, 43.18], [-7.17, -7.86, 42.7], [-2.63, -8.9, 42.22], [-4.93, -8.46, 41.1], [-6.32, -6.36, 40.39], [-8.77, -7.45, 40.27], [-5.22, -6.63, 38.04], [-7.69, -7.72, 37.92], [-2.78, -8.83, 37.3], [-5.07, -8.37, 36.13], [-6.81, -6.18, 35.63], [-2.24, -7.2, 35.3], [-4.48, -6.87, 34.04], [-6.81, -8.02, 33.48], [-9.25, -9.0, 33.54], [-6.56, -11.48, 45.19], [-8.95, -12.57, 44.75], [-3.15, -10.46, 44.35], [-5.41, -10.03, 43.18], [-8.07, -11.07, 42.7], [-3.53, -12.11, 42.22], [-5.83, -11.67, 41.1], [-7.22, -9.58, 40.39], [-9.68, -10.66, 40.27], [-6.13, -9.84, 38.04], [-8.59, -10.93, 37.92], [-3.67, -12.1, 37.25], [-5.97, -11.65, 36.13], [-7.7, -9.43, 35.75], [-3.15, -10.55, 35.25], [-5.4, -10.07, 34.12], [-7.75, -11.11, 33.49], [-10.33, -12.12, 33.15]], "relaxed_positions_A": [[-7.23, -3.2, 6.65], [-5.42, -1.43, 7.85], [-5.43, -4.98, 7.85], [-5.42, -7.03, 7.68], [-5.42, -12.23, 7.68], [-7.23, -11.72, 8.68], [-7.23, -7.54, 8.68], [-7.23, -5.42, 8.86], [-7.23, -1.0, 8.86], [-5.42, -3.21, 9.92], [-5.42, -9.63, 9.52], [-7.23, -1.32, 10.93], [-7.23, -5.09, 10.93], [-7.22, -7.29, 10.83], [-7.22, -11.97, 10.83], [-5.42, -11.52, 11.88], [-5.42, -7.74, 11.87], [-5.42, -5.57, 11.93], [-5.42, -0.85, 11.93], [-7.22, -3.21, 12.95], [-7.22, -9.63, 12.95], [-5.42, -1.32, 13.99], [-5.42, -5.11, 13.99], [-5.42, -7.29, 13.99], [-5.42, -11.97, 13.99], [-7.22, -11.53, 15.03], [-7.22, -7.74, 15.03], [-7.22, -5.55, 15.03], [-7.22, -0.87, 15.03], [-5.42, -3.21, 16.07], [-5.42, -9.63, 16.07], [-7.22, -1.32, 17.12], [-7.22, -5.11, 17.12], [-7.22, -7.29, 17.12], [-7.22, -11.97, 17.12], [-5.42, -11.53, 18.16], [-5.42, -7.74, 18.16], [-5.42, -5.55, 18.16], [-5.42, -0.87, 18.16], [-7.22, -3.21, 19.2], [-7.22, -9.63, 19.2], [-5.42, -1.32, 20.24], [-5.42, -5.11, 20.24], [-5.42, -7.29, 20.24], [-5.42, -11.97, 20.24], [-7.22, -11.53, 21.29], [-7.22, -7.74, 21.29], [-7.22, -5.55, 21.29], [-7.22, -0.87, 21.29], [-5.42, -3.21, 22.33], [-5.42, -9.63, 22.33], [-3.61, -1.32, 23.37], [-3.61, -5.11, 23.37], [-3.61, -7.29, 23.37], [-3.61, -11.97, 23.37], [-5.42, -11.53, 24.41], [-5.42, -7.74, 24.41], [-5.42, -5.55, 24.41], [-5.42, -0.87, 24.41], [-7.22, -3.21, 25.46], [-7.22, -9.63, 25.46], [-5.41, -1.31, 26.51], [-5.42, -5.1, 26.49], [-5.43, -7.28, 26.49], [-5.41, -11.99, 26.5], [-7.22, -11.53, 27.51], [-7.23, -7.74, 27.49], [-7.23, -5.54, 27.54], [-7.21, -0.9, 27.57], [-5.42, -3.21, 28.79], [-5.42, -9.66, 28.52], [-3.54, -1.22, 29.66], [-3.62, -5.18, 29.63], [-3.7, -7.26, 29.56], [-3.52, -11.99, 29.59], [-5.37, -11.54, 30.57], [-5.46, -7.78, 30.62], [-5.46, -5.51, 30.96], [-5.3, -0.91, 30.95], [-7.15, -9.65, 31.51], [-3.62, -3.2, 6.65], [-1.81, -1.43, 7.85], [-1.81, -4.98, 7.85], [-9.04, -7.03, 7.68], [-9.03, -12.23, 7.68], [-3.62, -11.72, 8.68], [-3.62, -7.54, 8.68], [-3.62, -5.42, 8.86], [-3.62, -1.0, 8.86], [-1.81, -3.21, 9.92], [-9.03, -9.63, 9.52], [-3.61, -1.32, 10.93], [-3.61, -5.09, 10.93], [-3.61, -7.29, 10.83], [-3.61, -11.97, 10.83], [-9.03, -11.52, 11.88], [-9.03, -7.74, 11.87], [-1.81, -5.57, 11.93], [-1.81, -0.85, 11.93], [-3.61, -3.21, 12.95], [-3.61, -9.63, 12.95], [-1.81, -1.32, 13.99], [-1.81, -5.11, 13.99], [-9.03, -7.29, 13.99], [-9.03, -11.97, 13.99], [-3.61, -11.53, 15.03], [-3.61, -7.74, 15.03], [-3.61, -5.55, 15.03], [-3.61, -0.87, 15.03], [-1.81, -3.21, 16.07], [-9.03, -9.63, 16.07], [-3.61, -1.32, 17.12], [-3.61, -5.11, 17.12], [-3.61, -7.29, 17.12], [-3.61, -11.97, 17.12], [-9.03, -11.53, 18.16], [-9.03, -7.74, 18.16], [-1.81, -5.55, 18.16], [-1.81, -0.87, 18.16], [-3.61, -3.21, 19.2], [-3.61, -9.63, 19.2], [-1.81, -1.32, 20.24], [-1.81, -5.11, 20.24], [-9.03, -7.29, 20.24], [-9.03, -11.97, 20.24], [-3.61, -11.53, 21.29], [-3.61, -7.74, 21.29], [-3.61, -5.55, 21.29], [-3.61, -0.87, 21.29], [-1.81, -3.21, 22.33], [-9.03, -9.63, 22.33], [-7.22, -1.32, 23.37], [-7.22, -5.11, 23.37], [-7.22, -7.29, 23.37], [-7.22, -11.97, 23.37], [-9.03, -11.53, 24.41], [-9.03, -7.74, 24.41], [-1.81, -5.55, 24.41], [-1.81, -0.87, 24.41], [-3.61, -3.21, 25.46], [-3.61, -9.63, 25.46], [-1.79, -1.31, 26.51], [-1.81, -5.1, 26.49], [-9.04, -7.28, 26.49], [-9.02, -11.98, 26.49], [-3.6, -11.55, 27.52], [-3.63, -7.72, 27.5], [-3.62, -5.52, 27.53], [-3.61, -0.88, 27.55], [-1.8, -3.2, 28.71], [-9.03, -9.6, 28.54], [-7.19, -1.24, 29.71], [-7.28, -5.17, 29.62], [-7.2, -7.31, 29.57], [-7.24, -11.94, 29.6], [-8.99, -11.5, 30.69], [-9.05, -7.73, 30.52], [-1.84, -5.63, 30.53], [-1.78, -0.79, 30.63], [-3.69, -9.57, 31.37], [-3.86, -1.85, 45.28], [-6.24, -2.94, 44.84], [-0.45, -0.84, 44.44], [-2.71, -0.4, 43.27], [-5.37, -1.45, 42.79], [-0.83, -2.49, 42.31], [-3.13, -2.04, 41.19], [-8.13, -12.79, 40.48], [-6.98, -1.04, 40.36], [-3.43, -0.22, 38.12], [-5.89, -1.31, 38.01], [-0.93, -2.43, 37.23], [-3.27, -2.01, 36.16], [-8.62, -12.71, 35.7], [-0.4, -0.89, 35.12], [-2.73, -0.43, 34.03], [-4.98, -1.2, 32.97], [-7.21, -2.77, 33.1], [-4.76, -5.06, 45.28], [-7.15, -6.15, 44.84], [-1.36, -4.05, 44.44], [-3.61, -3.61, 43.27], [-6.28, -4.66, 42.79], [-1.74, -5.7, 42.31], [-4.03, -5.25, 41.19], [-5.42, -3.16, 40.48], [-7.88, -4.25, 40.36], [-4.33, -3.43, 38.12], [-6.79, -4.52, 38.01], [-1.86, -5.58, 37.32], [-4.16, -5.12, 36.14], [-5.91, -3.03, 35.55], [-1.38, -4.04, 35.17], [-3.8, -3.56, 33.82], [-5.85, -5.14, 32.85], [-8.31, -5.86, 33.31], [-5.67, -8.27, 45.28], [-8.05, -9.36, 44.84], [-2.26, -7.26, 44.44], [-4.51, -6.82, 43.27], [-7.18, -7.87, 42.79], [-2.64, -8.91, 42.31], [-4.94, -8.46, 41.19], [-6.33, -6.37, 40.48], [-8.78, -7.46, 40.36], [-5.23, -6.64, 38.12], [-7.69, -7.73, 38.01], [-2.77, -8.84, 37.33], [-5.07, -8.37, 36.22], [-6.82, -6.18, 35.7], [-2.24, -7.23, 35.34], [-4.5, -6.86, 34.12], [-6.82, -8.02, 33.47], [-9.24, -9.02, 33.57], [-6.57, -11.49, 45.28], [-8.95, -12.57, 44.84], [-3.16, -10.47, 44.44], [-5.41, -10.04, 43.27], [-8.08, -11.08, 42.79], [-3.54, -12.12, 42.31], [-5.84, -11.67, 41.19], [-7.23, -9.58, 40.48], [-9.69, -10.67, 40.36], [-6.13, -9.85, 38.12], [-8.6, -10.94, 38.01], [-3.69, -12.11, 37.3], [-5.98, -11.65, 36.2], [-7.7, -9.45, 35.79], [-3.14, -10.58, 35.29], [-5.4, -10.06, 34.16], [-7.71, -11.12, 33.5], [-10.34, -12.13, 33.2]], "largest_force_eV_per_A": 0.046}, "notes_on_the_results": {"warnings": ["Zr₂N₂S's bare levels, and so the dipole, are those of its partly filled plane, and may be far from a real surface's. So may the line-up, where the crystals hardly bond.", "The Fermi level has reached r²SCAN's own conduction band, whose carriers hold it back, so the barriers are less sure. The edges are read just behind the relaxed atoms."]}, "run_times": ["structure search with the learned potential PET-MAD and D3 (232 atoms): 277 s on 16 vCPUs (Intel Xeon).", "r²SCAN+rVV10 potentials and edges of a bulk crystal in our DFT code (10 atoms): 8 s on 16 vCPUs (AMD EPYC).", "HSE06 band edges of a bulk crystal in our DFT code (10 atoms): 9 s on 16 vCPUs (AMD EPYC).", "r²SCAN+rVV10 relaxation of a slab in our DFT code, 3 runs (72 to 232 atoms): 94 to 606 s each on 16 vCPUs (AMD EPYC).", "r²SCAN+rVV10 single point of a slab in our DFT code (232 atoms): 449 s on 60 vCPUs (AMD EPYC).", "r²SCAN+rVV10 single point of a slab in our DFT code, 2 runs (72 to 160 atoms): 111 to 217 s each on 16 vCPUs (AMD EPYC, Intel Xeon)."]}